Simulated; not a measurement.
{"series": "Adsorption of the methylaluminium chlorides on bare monoclinic HfO₂(-111)", "what_changes": "the number of Cl", "about": "These values are gathered from the members' own records, and the series may have further members that aren't given here. A pair of members is compared in the methods that have both. The methods disagree on it if two put it in opposite orders, each by more than any stated margin, and it's otherwise too close to tell if one is within that margin. Signs are counted likewise. A percentage is null where the mean size is within the margin. Agreement between methods doesn't show that they're right.", "quantities": [{"quantity": "adsorption energy, in eV", "methods_and_checks": ["Plane-wave PAW DFT, with one adsorbate in a periodic slab's cell. A learned potential proposed the poses, r²SCAN+rVV10 relaxed the best, and the other functionals took its lowest structure, which they relaxed again on metals and left as it was elsewhere, so another form may be lower in them. Each value is for the lowest structure found in which the adsorbate stays whole, counted from the clean slab and the free adsorbate, and is negative for binding. A member that reacted in every start, or in effect in its lowest structure, is missing. Reactions weren't searched for and no barrier was calculated, so a member with no remark on a lower product may be only metastable too. Members can also differ in their cell, as each one's coverage shows, and unlike surfaces in their slab's thickness and in how fully they're ended."], "members": [{"member": "AlMe3", "note": "0.8 per nm²; Al bonded to the surface's O at 1.79 Å; counted from the monomer, though its vapour can be largely dimers; its class is unchecked against measurements", "r²SCAN+rVV10": -2.38, "rev-vdW-DF2": -1.98, "RPBE-D3": -1.87, "HSE06-D3": -2.49, "ωB97M-V": -2.42}, {"member": "AlMe2Cl", "note": "0.8 per nm²; Al bonded to the surface's O at 1.76 Å; counted from the monomer, though its vapour can be largely dimers; its class is unchecked against measurements", "r²SCAN+rVV10": -2.94, "rev-vdW-DF2": -2.51, "RPBE-D3": -2.32, "HSE06-D3": -3.08, "ωB97M-V": -3.0}, {"member": "AlMeCl2", "note": "0.8 per nm²; Al bonded to the surface's O at 1.75 Å; counted from the monomer, though its vapour can be largely dimers; its class is unchecked against measurements", "r²SCAN+rVV10": -3.44, "rev-vdW-DF2": -3.01, "RPBE-D3": -2.76, "HSE06-D3": -3.6, "ωB97M-V": -3.53}, {"member": "AlCl3", "note": "0.8 per nm²; Al bonded to the surface's O at 1.74 Å; counted from the monomer, though its vapour can be largely dimers; its class is unchecked against measurements", "r²SCAN+rVV10": -3.6, "rev-vdW-DF2": -3.15, "RPBE-D3": -2.93, "HSE06-D3": -3.79, "ωB97M-V": -3.7}], "agreement": {"margin": 0.05, "all methods": {"on_each_member's_sign": {"agree": 4, "disagree": 0}, "on_each_pair's_order": {"agree": 6, "disagree": 0}}, "rev-vdW-DF2 against r²SCAN+rVV10": {"on_each_member's_sign": {"agree": 4, "disagree": 0}, "on_each_pair's_order": {"agree": 6, "disagree": 0}, "mean_difference": 0.428, "mean_absolute_difference_as_percent_of_the_mean_size": 13.8, "mean_absolute_difference_in_changes_between_members_as_percent_of_their_mean_size": 3.6}, "RPBE-D3 against r²SCAN+rVV10": {"on_each_member's_sign": {"agree": 4, "disagree": 0}, "on_each_pair's_order": {"agree": 6, "disagree": 0}, "mean_difference": 0.62, "mean_absolute_difference_as_percent_of_the_mean_size": 20.1, "mean_absolute_difference_in_changes_between_members_as_percent_of_their_mean_size": 13.5}, "HSE06-D3 against r²SCAN+rVV10": {"on_each_member's_sign": {"agree": 4, "disagree": 0}, "on_each_pair's_order": {"agree": 6, "disagree": 0}, "mean_difference": -0.15, "mean_absolute_difference_as_percent_of_the_mean_size": 4.9, "mean_absolute_difference_in_changes_between_members_as_percent_of_their_mean_size": 6.2}, "ωB97M-V against r²SCAN+rVV10": {"on_each_member's_sign": {"agree": 4, "disagree": 0}, "on_each_pair's_order": {"agree": 6, "disagree": 0}, "mean_difference": -0.0725, "mean_absolute_difference_as_percent_of_the_mean_size": 2.3, "mean_absolute_difference_in_changes_between_members_as_percent_of_their_mean_size": 5.0}}}]}